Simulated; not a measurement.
{"film": "amorphous In–Ga oxide (In:Ga = 1:2)", "defect": "one F in place of an O", "series": "F atoms in place of O in amorphous In–Ga oxide (In:Ga = 1:2), from site to site", "method": "Plane-wave PAW DFT in our DFT code, at the one k-point (¼, ¼, ¼) and at the film's own fixed lattice. r²SCAN found the structures, with the middle of a smooth cutoff at 330 eV in the searches and then at 540 eV. HSE06, DD-PBE0 and HISS are single points at those structures, at 510 eV. DD-PBE0 has 1/ε∞ = 0.284 of exact exchange, by the film's calculated ε∞, and HISS is a double range-separated hybrid. An even number of electrons was relaxed without spin, and then tested for a lower magnetic state in r²SCAN, but not in the hybrids. \"HSE06, relaxed\" is no single point, but has each structure converged again in HSE06. At each charge DFT relaxed starting structures about the site. Where a first round of those gave a form of the wanted sort, with an even number of electrons, a learned potential proposed more. The lowest form of that sort was taken, which needn't be the lowest in the cell. Where hops were searched, it then settled, step by step, into any lower minimum that it reaches with its charge kept, either over less than 0.2 eV or, if that minimum is no hop away, by a way no higher than its lowest hop. The film wasn't annealed about it. At +1 it's the ion F⁻ at the chosen O's site, or within 2.5 Å of it. At −1, r²SCAN searched for a form that traps two further electrons on metals, of which one lies within 4.2 Å of that site or of the ion. Where there is none, or the level (+1/−1) lies over the conduction edge, it's a shallow donor as far as this search shows, and any such trap is at most metastable. Its starts had the ion at or beside its site, so that form and level are for an ion that has had no time to diffuse away. Parting into a neutral vacancy and a distant ion is often lower, and is estimated apart, where both were calculated. That adds the vacancy's formation energy to that of the added ion that is its cell's lowest in r²SCAN, with no interaction or barrier. Charge 0 wasn't searched, since all three traps of one electron that we tested gave it to the band in a larger cell. A hop moves the defect by over 1.5 Å, or changes which anions are bonded to each other. It keeps its charge all the way, and in r²SCAN has a barrier back of at least 0.15 eV. Ways on which the charge leaves for a band weren't aimed at, and don't count. A move of under 2.5 Å counts only if the ion both loses a metal and gains one. Changing places with an O was hardly searched. A hop may only cross the void that it's in, and leaving that can take several times as much, so the lowest doesn't show how mobile it is. Its hops were aimed at places between the film's atoms. Most leave its own site vacant, though an O may move in. Those by way of a second vacancy, which may be far lower, weren't searched. A hop's barrier is r²SCAN's highest saddle over the start, with no zero-point energy or correction for images. Where it has several, those within 0.1 eV of that one were tested too, and some lower ones, as where its prefactor is large. Its rate adds the waiting time over any of them that lengthens the wait by a quarter or more in some method. An untested one may still be the slowest. A rate is along that one way, and counts no time in any minimum but the start. A hop's end may fall further. A single hop may be undone, so these aren't the activation energies of diffusion. Climbing-image nudged elastic bands (NEBs) ran towards the likeliest neighbouring minima. A saddle was sought at each hump, and any that converged was relaxed down both sides, until saddles, or NEBs with no hump, joined the two ends, or a few rounds had run. The lowest hops found are given, with each sort of end in turn. Rates are from harmonic transition-state theory with quantum modes and no thermal expansion, times Skodje and Truhlar's tunnelling factor for a parabolic barrier. A prefactor is one saddle's rate divided by exp(−barrier/kT), so it includes the zero-point energy, which the barrier leaves out. Every method's rate has r²SCAN's prefactor, in which any other mode within 15 cm⁻¹ of zero counts as 15. The modes are the whole cell's, at the lower cutoff. Structures and charges are r²SCAN's. A way that was still unjoined after a few rounds of NEBs was dropped, unless those put it under every joined hop, in which case more were run. In, Ga and Zn count as bonded to O, F or N within 2.65, 2.35 and 2.5 Å, and to Cl within 0.35 more. Two anions are bonded within 2.1 Å, or 2.3 with Cl. A metal's count of O leaves out an added O₂. Its bond to O is broken or made if it passes that length by 0.15 Å on both sides.", "film's_making": "The film is modelled by 8 cubic, periodic and stoichiometric cells of 180 atoms, with no surface and no hydrogen of their own. A learned potential cooled each from a melt, at 10 K/ps from 1,900 to 700 K, at no pressure. r²SCAN relaxed the cells to zero pressure, though a cube keeps a shear stress of about 1 GPa, and aged them: it put a vacancy (neutral, and +2) or a proton at each O, or a hydride beside each metal atom, relaxed, undid that and relaxed again, and kept any form that was over 0.04 eV lower with no O–O or metal–metal bond. A wider search can still find lower ones. A sputtered or ALD film isn't made so, and its structure may differ.", "known_errors": "At 14 sites of seven such defects in two compositions, r²SCAN's search was repeated with about twice the starts and paths. Two, of F and Cl in an O's place, found lower starts and hadn't ended. Of the others' 14 lowest barriers, eight stayed within 0.05 eV, and six fell, by 3 to 23%, so a lower hop is often missed. Converged again in cells four times as large, in r²SCAN at the lower cutoff, 13 barriers moved by 0.06 eV (root mean square; 4% of their mean), and one of them by about 20%. Another, which moves 26 atoms, didn't converge there. At the same structures, 94 r²SCAN barriers, none of them O₂'s, differed in VASP by 0.05 eV (root mean square; 4% of their mean), and the oxide ion's by 9%. Against the RPA at the same structures, 131 barriers of F, Cl, N₂ and the oxide ion differed by 8% in r²SCAN, 4% in HSE06, 5% in DD-PBE0 and 14% in HISS (root mean squares, over their mean of 1.3 eV). These defects' prefactors weren't tested, and nor was the harmonic approximation.", "lab_check": "We know of no measured barrier or rate that is surely this defect's, so these values are unchecked.", "cell": {"atoms": "In24 Ga48 O108", "side_Å": 12.97, "film's_density_g/cm³": 5.82}, "site": "cell 3, site 164 (InGa2), an O that was chosen at random, apart from its cell's others", "charges": [{"charge": "+1", "start": {"it_is": "a fluoride ion", "its_anions": [{"atom": "F", "its_metals_(and_how_many_O_each_has)": "Ga at 2.00 Å (4 O), In at 2.22 Å (5 O)", "Bader_charge_e": -0.81}]}, "search": "18 relaxations at neighbouring places, 16 NEBs and 12 saddles, some of which may be the same", "hops": "None is given.", "barriers_of_the_other_hops_that_were_found,_in_r²SCAN_at_the_lower_cutoff_eV": [1.69, 1.95]}], "note_on_the_runs": "A run of rough relaxations has up to four, with the time of all and the steps of the longest.", "run_times": ["rough r²SCAN relaxations of a search, in our DFT code, 5 runs (180 atoms): 527 to 1,431 s each on 4 vCPUs (AMD EPYC, AMD EPYC 9755, Intel Xeon).", "rough r²SCAN bands, with their saddles and descents, in our DFT code, 16 runs (180 atoms): 327 to 4,195 s each on 4 vCPUs (AMD EPYC, AMD EPYC 9755, Intel Xeon).", "r²SCAN relaxation and single point, in our DFT code (180 atoms): 262 s on 8 vCPUs (AMD EPYC 9755).", "single points in HSE06, DD-PBE0, HISS, with the search for lower states, in our DFT code (180 atoms): 45 s on one H100.", "HSE06 relaxation and single point, in our DFT code (180 atoms): 23 s on one H100.", "the whole cell's rough r²SCAN force constants, by finite differences, in our DFT code, 2 runs (180 atoms): 222 to 247 s each on one H100."]}